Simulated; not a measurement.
{"subject": "a clean grain boundary", "material": "IrAl (CsCl type)", "boundary": "Σ13 (431)[-111] symmetric tilt boundary", "method": "Plane-wave PAW DFT in our DFT code, at 0 K, without vibrations or spin–orbit coupling. The cell is a periodic bicrystal of 92 atoms, with two equivalent boundaries about 14 Å apart. r²SCAN relaxed its atoms (to 0.01 eV/Å, from a shaken start in place of the program's test for saddles) and its third vector, with the other two held at r²SCAN's bulk lattice. The boundary's energy is the bicrystal's excess over the perfect crystal, on the same k-points in the plane. The work of separation is the energy to part one boundary into two faces in the same repeat, so it has no plastic work and no larger reconstruction. The faces are as the cut leaves them, and may keep part of the boundary. r²SCAN relaxed the faces on a coarser mesh, and their energy is on the bicrystal's. The values in PBEsol and RPBE are single points on r²SCAN's structures, scaled evenly to each method's own bulk volume. The bicrystal's mesh has 74 k-points, a Gaussian smearing of 0.15 eV is extrapolated to none, and the smooth cutoff's middle is 570 eV in r²SCAN, 450 eV in PBEsol and 450 eV in RPBE. The search for lower electronic states was on for these energies.", "search": "Potentials only proposed the structures. 2,583 trials, many with annealing, varied the grains' slide and the boundary's number of atoms, in repeats of up to 2 coincidence cells, at the crystal's own composition. Most ran on the learned potential NEP89, and the learned potential PET-MAD ranked the best. The first two searches, which were independent, ended on the same energy. r²SCAN relaxed 4 candidates, and this is the lowest that ended soundly, or the simplest within 0.003 J/m² plus 0.7% of it. The cut is the weakest that the potential found among 70 flat and wavy ones.", "lab_check": "Our energies of conducting compounds' boundaries have no lab check, as we found no usable measurement.", "our_tests": "These are of samples from all our crystals. Of 62 boundaries searched again, about three times as long and from other seeds, 4 fell by 3 to 5% in energy and no other by over 1%. In 30, grains 1.7 times as thick changed the energy by 1.3% on average (at most 6.5%), and the excess volume by 0.03 Å (10% of its mean). Relaxing 13 again, with no symmetry and the program's own tolerances and test for saddles, left 12 within 0.5%, while one grain of the other transformed. On six, VASP's r²SCAN was within 3% of our DFT code's in the work of separation, and in the energy within 4%, or 0.003 J/m² for a twin of 0.02.", "doubts": ["Its work of separation is an upper bound, as a larger repeat or a further search may find a weaker cut."], "geometry": {"relation": "The upper grain is the lower one turned by 180° about the boundary's normal.", "disorientation_deg": 27.8, "lower_grain's_directions": {"x": "[-111]", "y": "[2-57]"}, "r²SCAN_lattice_constants_A": [2.994, 2.994, 2.994], "in_series": ["symmetric tilt about [-111], at 27.8° (the tilt angle, which is 0° on (110))"]}, "boundary_energy_J_m2": {"r²SCAN": 1.384, "PBEsol": 1.323, "RPBE": 1.139}, "work_of_separation_J_m2": {"r²SCAN": 3.13, "PBEsol": 3.32, "RPBE": 2.57}, "agreement": "The methods agree on the sign of the boundary's energy, and span 18% of r²SCAN's value. The methods agree on the sign of the work of separation, and span 24% of r²SCAN's value.", "r²SCAN_form": {"about": "A bond joins unlike atoms within 3.24 Å, so any between like atoms go uncounted. An atom is disturbed if its nearest shells, of twelve or more atoms, lie, as a root mean square, over a tenth of the shortest bond from their places in either grain. A hole's radius is the distance from its middle to the nearest nucleus. Counts are for one boundary.", "excess_volume_A3_per_A2": 0.38, "repeat_in_coincidence_cells": 1, "repeat's_area_A2": 45.7, "the_boundary's_plane_is": "no mirror or glide plane", "disturbed_atoms_per_nm2": 39.4, "net_bonds_missing_per_nm2": 17.5, "bonds_cut_in_separation_per_nm2": 24.1, "shortest_distances_A": {"bicrystal": {"Al–Al": 2.64, "Al–Ir": 2.41, "Ir–Ir": 2.75}, "bulk": {"Al–Al": 2.99, "Al–Ir": 2.59, "Ir–Ir": 2.99}}, "roomiest_hole's_radius_A": {"bicrystal": 2.07, "bulk": 1.67}}, "r²SCAN_sites": {"about": "The 12 most disturbed of the boundary's unlike sites, and then the bulk's.", "columns": ["element", "height_over_the_boundary_A", "in_each_repeat", "bonds", "shortest_bond_A", "mean_bond_A", "voronoi_volume_A3", "bader_charge_e"], "rows": [["Ir", -0.3, 1, 6, 2.41, 2.6, 15.0, -2.14], ["Al", -0.3, 1, 5, 2.44, 2.55, 14.8, 2.13], ["Ir", -1.17, 1, 7, 2.47, 2.55, 14.0, -2.57], ["Al", -1.01, 1, 7, 2.46, 2.6, 14.1, 2.24], ["Al", 1.87, 1, 7, 2.41, 2.55, 13.2, 2.27], ["Ir", 1.87, 1, 7, 2.44, 2.53, 13.1, -2.78], ["Ir", 0.68, 1, 7, 2.46, 2.54, 13.4, -2.72], ["Al", 0.61, 1, 8, 2.57, 2.8, 16.0, 2.14], ["Al", 0.67, 1, 7, 2.48, 2.55, 13.5, 2.26], ["Ir", -2.17, 1, 8, 2.56, 2.65, 14.3, -2.56], ["Al", -2.0, 1, 7, 2.45, 2.63, 14.9, 2.23], ["Ir", 1.09, 1, 7, 2.52, 2.64, 15.1, -2.01], ["Ir", "bulk", null, 8, 2.59, 2.59, 13.4, -2.33], ["Al", "bulk", null, 8, 2.59, 2.59, 13.4, 2.33]]}, "r²SCAN_other_forms": [{"repeat_in_coincidence_cells": 1, "boundary_energy_J_m2": 1.484, "excess_volume_A3_per_A2": 0.43}, {"repeat_in_coincidence_cells": 1, "boundary_energy_J_m2": 1.575, "excess_volume_A3_per_A2": 0.46}], "r²SCAN_structure": {"about": "The relaxed bicrystal, in Cartesian Å. One boundary lies at z = 13.88, and the other at about 0.", "cell": [[5.185, 0.0, 0.0], [-1.728, 8.813, 0.0], [0.0, 0.0, 27.769]], "atoms": ["Al 3.63 4.70 0.61", "Al 1.81 2.21 0.67", "Ir 4.38 2.24 0.68", "Ir 1.03 4.57 1.09", "Ir 2.66 6.75 1.87", "Al 0.00 6.81 1.87", "Al 3.44 0.28 2.00", "Ir 0.86 0.42 2.30", "Al 0.09 2.84 2.90", "Ir 2.66 2.78 2.96", "Al 1.76 5.10 3.49", "Ir -0.83 5.12 3.55", "Al 3.49 7.55 4.08", "Ir 0.89 7.54 4.12", "Al 1.75 1.08 4.60", "Ir 4.34 1.09 4.67", "Al 3.48 3.45 5.27", "Ir 0.89 3.45 5.29", "Al 0.02 5.83 5.83", "Ir 2.61 5.83 5.86", "Al 1.74 8.20 6.42", "Ir -0.84 8.20 6.43", "Al 0.01 1.75 7.00", "Ir 2.60 1.76 7.01", "Ir 4.33 4.14 7.62", "Al 1.75 4.14 7.63", "Ir 0.86 6.49 8.19", "Al 3.46 6.49 8.21", "Ir 4.34 0.05 8.72", "Al 1.73 0.05 8.76", "Ir 0.88 2.46 9.34", "Al 3.47 2.46 9.36", "Ir 2.56 4.81 10.00", "Al -0.03 4.78 10.05", "Ir -0.87 7.15 10.53", "Al 1.70 7.16 10.55", "Ir 2.65 0.74 10.97", "Al 0.07 0.76 11.03", "Ir 4.29 3.02 11.72", "Al 1.66 3.12 11.89", "Ir 0.78 5.48 12.40", "Al 3.36 5.40 12.49", "Ir 2.58 7.97 12.71", "Al -0.03 8.11 12.88", "Al -0.10 1.39 13.59", "Ir 2.51 1.58 13.59", "Al -0.17 4.12 14.49", "Al 1.65 6.60 14.56", "Ir -0.92 6.57 14.57", "Ir 2.43 4.24 14.98", "Ir 0.79 2.07 15.75", "Al 3.46 2.01 15.76", "Al 0.02 8.53 15.88", "Ir 2.60 8.39 16.19", "Al 3.37 5.97 16.78", "Ir 0.80 6.04 16.84", "Al 1.70 3.71 17.37", "Ir 4.29 3.69 17.44", "Al -0.03 1.27 17.97", "Ir 2.57 1.27 18.00", "Al 1.71 7.73 18.49", "Ir -0.88 7.72 18.55", "Al -0.03 5.37 19.16", "Ir 2.57 5.36 19.17", "Al 3.44 2.98 19.71", "Ir 0.85 2.99 19.75", "Al 1.71 0.61 20.30", "Ir 4.30 0.61 20.31", "Al 3.44 7.06 20.89", "Ir 0.85 7.05 20.89", "Ir -0.87 4.67 21.51", "Al 1.71 4.67 21.51", "Ir 2.60 2.32 22.07", "Al 0.00 2.32 22.10", "Ir -0.88 8.76 22.60", "Al 1.72 8.76 22.65", "Ir 2.58 6.35 23.22", "Al -0.02 6.35 23.25", "Ir 0.90 4.00 23.89", "Al 3.48 4.03 23.94", "Ir 4.32 1.66 24.41", "Al 1.76 1.66 24.43", "Ir 0.80 8.07 24.86", "Al 3.38 8.05 24.91", "Ir -0.83 5.79 25.60", "Al 1.80 5.69 25.77", "Ir 2.67 3.33 26.29", "Al 0.10 3.41 26.37", "Ir 0.88 0.84 26.59", "Al 3.49 0.70 26.76", "Al 3.56 7.42 27.47", "Ir 0.94 7.23 27.47"]}, "run_times": ["search for the boundary's low forms, on the learned potential NEP89 (in LAMMPS) and the learned potential PET-MAD, 4 runs: 944 to 1,269 s each on 16 vCPUs (AMD EPYC).", "r²SCAN relaxation of the bulk, in our DFT code (2 atoms): 16 s on 16 vCPUs (AMD EPYC).", "r²SCAN relaxation of one form of the boundary, with single points of it and of the perfect crystal, in our DFT code, 3 runs (84 to 92 atoms): 445 to 563 s each on 16 vCPUs (AMD EPYC).", "r²SCAN relaxation of one form of the boundary, with single points of it and of the perfect crystal, in our DFT code (172 atoms): 736 s on 32 vCPUs (AMD EPYC).", "r²SCAN single points of the bicrystal and the perfect crystal, in our DFT code, 3 runs (84 to 92 atoms): 860 to 1,018 s each on 16 vCPUs (AMD EPYC).", "search for the weakest cut, on the learned potential PET-MAD (92 atoms): 87 s on 16 vCPUs (AMD EPYC).", "r²SCAN relaxation and single point of the cleaved cell, in our DFT code (92 atoms): 935 s on 32 vCPUs (AMD EPYC).", "PBEsol relaxation of the bulk, in our DFT code (2 atoms): 14 s on 16 vCPUs (AMD EPYC).", "PBEsol single points of the bicrystal and the perfect crystal, in our DFT code (92 atoms): 386 s on 16 vCPUs (AMD EPYC).", "PBEsol single point of the cleaved cell, in our DFT code (92 atoms): 260 s on 32 vCPUs (AMD EPYC).", "RPBE relaxation of the bulk, in our DFT code (2 atoms): 12 s on 16 vCPUs (AMD EPYC).", "RPBE single points of the bicrystal and the perfect crystal, in our DFT code (92 atoms): 390 s on 16 vCPUs (AMD EPYC).", "RPBE single point of the cleaved cell, in our DFT code (92 atoms): 421 s on 32 vCPUs (Intel Xeon)."]}